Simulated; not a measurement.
{"formula": "Y3Mn2C6", "space_group": "P6_3/m", "property": "plasma frequency and Fermi velocity", "method": {"name": "r²SCAN", "program": "The DFT code and BoltzTraP2 26.3.1", "known_error": "In our tests on 28 metals, its plasma frequencies missed the measured ones by 13% in the median and were mostly too high, most of all in the magnets Fe and FeSn, at 1.7 and 2.6 times the measured."}, "notes": ["BoltzTraP2 interpolated the bands from 13452 irreducible k-points. The sums over the Fermi surface are at 300 K, without spin–orbit coupling. The plasma frequency is Drude's, unscreened. All electrons are taken to have one mean free path λ, which isn't calculated. Correlations that make electrons heavier are left out.", "These are the figures of the magnetic order that is given, and can change much with that order.", "The remaining notes are on the crystal's structure and ground state.", "r²SCAN can give a metal moments that are too large, or that the real one lacks, and can choose the wrong order."], "values": {"plasma_frequency_eV": 2.34, "rms_fermi_velocity_1e5_m_per_s": 3.73, "resistivity_times_mean_free_path_1e-16_ohm_m2": 35.5, "lowest_plasma_frequency_eV": 2.23, "highest_plasma_frequency_eV": 2.39, "resistivity_times_mean_free_path_along_best_axis_1e-16_ohm_m2": 34.9, "resistivity_times_mean_free_path_along_worst_axis_1e-16_ohm_m2": 36.7, "spin_polarisation_of_current_percent": -7}, "structure": {"cell": {"a": 8.104, "c": 4.984}, "sites": [["Y", "6h", 0.3794, 0.0637, 0.25], ["Mn", "2b", 0, 0, 0], ["Mn", "2c", "1/3", "2/3", 0.25], ["C", "6h", 0.0341, 0.8056, 0.25], ["C", "6h", 0.1359, 0.7139, 0.25]], "relaxed_in": "r²SCAN", "starting_structure": "a guess, made by putting other elements into another crystal's structure, and relaxing or resizing it with learned potentials"}, "ground_state": {"method": "r²SCAN", "program": "dft", "energy_above_hull_meV_per_atom": 15, "magnetic_order": "ferromagnetic"}, "notes_on_the_results": {"notes": ["The plasma frequency is 2.39 eV in the ab plane and 2.23 along c, with a root mean square of 2.34.", "The resistivity times λ is 34.9 × 10⁻¹⁶ Ω m² in the ab plane and 36.7 along c, with a harmonic mean of 35.5.", "The mean plasma frequency is 1.59 eV for the majority spin and 1.71 eV for the minority spin, which add in squares. In these sums the two spins have 0.09 and 0.10 states per eV and atom, with root-mean-square velocities of 3.63 and 3.82 × 10⁵ m/s. With one relaxation time, the current's spin polarisation is 7%, in favour of the minority spin."]}, "run_times": {"this_property": ["r²SCAN single point with band energies, 46 runs (22 atoms, 360 k-points, spin-polarised): from 30 s (bands at 48 k-points) to 84 s (bands at 561 k-points) on 16 vCPUs (AMD EPYC), summing to 49 min.", "BoltzTraP2, band interpolation and Boltzmann transport, 5 runs (22 atoms, 10 bands): from 4 s (48 irreducible k-points) to 17 s (1,634 irreducible k-points) on 4 vCPUs (AMD EPYC), summing to 35 s.", "BoltzTraP2, band interpolation and Boltzmann transport, 2 runs (22 atoms, 10 bands): 84 s (4,644 irreducible k-points) and 15 min (13,452 irreducible k-points) on 32 vCPUs.", "Together these used 22 vCPU-hours."]}}